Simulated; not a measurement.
{"series": "Paramagnetic defects on a site of As in zinc-blende GaAs, at the charge 0", "what_changes": "what is there (a small v is a vacancy)", "about": "These values are gathered from the members' own records, and the series may have further members that aren't given here. A pair of members is compared in the methods that have both. The methods disagree on it if two put it in opposite orders, each by more than any stated margin, and it's otherwise too close to tell if one is within that margin. Signs are counted likewise. A percentage is null where the mean size is within the margin. Agreement between methods doesn't show that they're right.", "quantities": [{"quantity": "the principal hyperfine coupling of ⁷⁵As, for the shell and along the axis where it's largest in HSE06, in MHz", "methods_and_checks": ["These are calculated by DFT in VASP, in HSE06, a dielectric-dependent PBE0, r²SCAN and PBEsol, all at HSE06's static structure, with no spin–orbit coupling. Even in the hybrids, a small isotropic part can be off by tens of per cent or more for that reason, as each record's tests on radicals show. Each cell has one k-point. For the same spin density a coupling goes as 1/S. Against measured couplings, HSE06's median error in size was 7% for nuclei other than transition-metal guests' own, which passed our check, and 39% for those, which missed it: d³ and d⁵ ions were too small, and the d⁷ and d⁸ ions of Co, Ni and Cu too large."], "members": [{"member": "O_As, S = 1/2", "note": "never the lowest charge", "HSE06": 118.0, "DD-PBE0": 100.0, "r²SCAN": 121.0, "PBEsol": 84.1}, {"member": "Sn_As, S = 1/2", "note": "its one k-point may be rough; its spin is spread widely. In PBEsol this coupling differs between the one k-point and a mesh by 30% of the larger.", "HSE06": 61.8, "DD-PBE0": 51.4, "r²SCAN": 63.8, "PBEsol": 47.1}, {"member": "v_As, S = 1/2", "note": "never the lowest charge", "HSE06": 159.0, "DD-PBE0": 149.0, "r²SCAN": 161.0}]}, {"quantity": "the principal hyperfine coupling of ⁶⁹Ga, for the shell and along the axis where it's largest in HSE06, in MHz", "methods_and_checks": ["These are calculated by DFT in VASP, in HSE06, a dielectric-dependent PBE0, r²SCAN and PBEsol, all at HSE06's static structure, with no spin–orbit coupling. Even in the hybrids, a small isotropic part can be off by tens of per cent or more for that reason, as each record's tests on radicals show. Each cell has one k-point. For the same spin density a coupling goes as 1/S. Against measured couplings, HSE06's median error in size was 7% for nuclei other than transition-metal guests' own, which passed our check, and 39% for those, which missed it: d³ and d⁵ ions were too small, and the d⁷ and d⁸ ions of Co, Ni and Cu too large."], "members": [{"member": "O_As, S = 1/2", "note": "never the lowest charge", "HSE06": 1871.0, "DD-PBE0": 1573.0, "r²SCAN": 1819.0, "PBEsol": 1307.0}, {"member": "Sn_As, S = 1/2", "note": "its one k-point may be rough; its spin is spread widely. In PBEsol this coupling differs between the one k-point and a mesh by 26% of the larger.", "HSE06": 148.0, "DD-PBE0": 124.0, "PBEsol": 115.0}, {"member": "v_As, S = 1/2", "note": "never the lowest charge. In PBEsol this coupling differs between the one k-point and a mesh by 14% of the larger.", "HSE06": 2234.0, "DD-PBE0": 2030.0, "r²SCAN": 2149.0, "PBEsol": 1854.0}]}]}